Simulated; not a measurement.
{"film": "amorphous InGaZnO₄ (cooled at 3 K/ps)", "defect": "one added O", "series": "Added O atoms in amorphous InGaZnO₄ (cooled at 3 K/ps), from site to site", "method": "Plane-wave PAW DFT in our DFT code, at the one k-point (¼, ¼, ¼) and at the film's own fixed lattice. r²SCAN found the structures, with the middle of a smooth cutoff at 330 eV in the searches and then at 540 eV. HSE06, DD-PBE0 and HISS are single points at those structures, at 510 eV. DD-PBE0 has 1/ε∞ = 0.275 of exact exchange, by the film's calculated ε∞, and HISS is a double range-separated hybrid. An even number of electrons was relaxed without spin, and then tested for a lower magnetic state in r²SCAN, but in the hybrids only at a peroxide's saddles with a narrow gap. \"HSE06, relaxed\" is no single point, but has each structure converged again in HSE06. At each charge DFT relaxed starting structures about the site. Where a first round of those gave a form of the wanted sort, with an even number of electrons, a learned potential proposed more. The lowest form of that sort was taken, which needn't be the lowest in the cell. Where hops were searched, it then settled, step by step, into any lower minimum that it reaches with its charge kept, either over less than 0.2 eV or, if that minimum is no hop away, by a way no higher than its lowest hop. The film wasn't annealed about it. At −2 the added O is an oxide ion like the rest, and is taken to be the one that is left over when all O are matched to the perfect film's sites by the least movement. At 0 two O are bonded, as a peroxide. The first starts lay within about 3.5 Å of the chosen O, and were followed wherever they relaxed to. The charge −1, which has one hole within 4.2 Å of the added O, was searched from their forms. A single hole counts as trapped if two atoms have at least 0.45 of its spin in r²SCAN, by Hirshfeld's moments. r²SCAN tends to spread a hole, and to distort the film too little about it. It may find none where a hybrid would, and the hybrids' single points may bind one too weakly. That, or a missed form, would make the correlation energy U too low. So a hole was also relaxed in HSE06 directly, with the metals pushed back from one O near the defect, and the spin set there. It began from r²SCAN's lowest minimum, or from the form with no hole, and r²SCAN's starts may include its result. In \"HSE06, relaxed\", levels and comparisons between sites take the lower of the two forms, unless that hole went over 4.2 Å away. Where it's over 0.1 eV the lower, those comparisons leave out the other methods' values that involve this charge, as a film's means always do. They leave out those values in every method where HSE06's hole didn't stay at the defect, and r²SCAN's lies over 0.2 eV above one that spread or went elsewhere. A hop moves the defect by over 1.5 Å, or changes which anions are bonded to each other. It keeps its charge all the way, and in r²SCAN has a barrier back of at least 0.15 eV. Ways on which the charge leaves for a band weren't aimed at, and don't count. An oxide ion often moves by pushing on the next, so any O within 3 Å of it may make that move. But where the spare's own place moves no more than 1.5 Å, it's called a rearrangement, and isn't ranked among the ion's hops. A peroxide's paths were searched without spin, so a lower one on which its two holes part would be missed. A hop's barrier is r²SCAN's highest saddle over the start, with no zero-point energy or correction for images. Where it has several, those within 0.1 eV of that one were tested too, and some lower ones, as where its prefactor is large. So was every saddle at which a peroxide's bond is over 1.6 Å long, or shared with a third O, as the hybrids raise those. Its rate adds the waiting time over any of them that lengthens the wait by a quarter or more in some method. An untested one may still be the slowest. A rate is along that one way, and counts no time in any minimum but the start. A hop's end may fall further. A single hop may be undone, so these aren't the activation energies of diffusion. Climbing-image nudged elastic bands (NEBs) ran towards the likeliest neighbouring minima. A saddle was sought at each hump, and any that converged was relaxed down both sides, until saddles, or NEBs with no hump, joined the two ends, or a few rounds had run. The lowest hops found are given, with each sort of end in turn. Rates are from harmonic transition-state theory with quantum modes and no thermal expansion, times Skodje and Truhlar's tunnelling factor for a parabolic barrier. A prefactor is one saddle's rate divided by exp(−barrier/kT), so it includes the zero-point energy, which the barrier leaves out. Every method's rate has r²SCAN's prefactor, in which any other mode within 15 cm⁻¹ of zero counts as 15. The modes are the whole cell's, at the lower cutoff. Structures and charges are r²SCAN's. A way that was still unjoined after a few rounds of NEBs was dropped, unless those put it under every joined hop, in which case more were run. In, Ga and Zn count as bonded to O, F or N within 2.65, 2.35 and 2.5 Å, and to Cl within 0.35 more. Two anions are bonded within 2.1 Å, or 2.3 with Cl. A metal's count of O leaves out an added O₂. Its bond to O is broken or made if it passes that length by 0.15 Å on both sides.", "film's_making": "The film is modelled by 8 cubic, periodic and stoichiometric cells of 168 atoms, with no surface and no hydrogen of their own. A learned potential cooled each from a melt, at 3 K/ps from 1,900 to 700 K, at no pressure. r²SCAN relaxed the cells to zero pressure, though a cube keeps a shear stress of about 1 GPa, and aged them: it put a vacancy (neutral, and +2) or a proton at each O, or a hydride beside each metal atom, relaxed, undid that and relaxed again, and kept any form that was over 0.04 eV lower with no O–O or metal–metal bond. A wider search can still find lower ones. A sputtered or ALD film isn't made so, and its structure may differ.", "known_errors": "At 14 sites of seven such defects in two compositions, r²SCAN's search was repeated with about twice the starts and paths. Two, of F and Cl in an O's place, found lower starts and hadn't ended. Of the others' 14 lowest barriers, eight stayed within 0.05 eV, and six fell, by 3 to 23%, so a lower hop is often missed. Converged again in cells four times as large, in r²SCAN at the lower cutoff, 13 barriers moved by 0.06 eV (root mean square; 4% of their mean), and one of them by about 20%. Another, which moves 26 atoms, didn't converge there. At the same structures, 94 r²SCAN barriers, none of them O₂'s, differed in VASP by 0.05 eV (root mean square; 4% of their mean), and the oxide ion's by 9%. Against the RPA at the same structures, 131 barriers of F, Cl, N₂ and the oxide ion differed by 8% in r²SCAN, 4% in HSE06, 5% in DD-PBE0 and 14% in HISS (root mean squares, over their mean of 1.3 eV). But 31 of a peroxide were on average 5% under the RPA's in r²SCAN, and 28% over it in HSE06, 33% in DD-PBE0 and 55% in HISS. These defects' prefactors weren't tested, and nor was the harmonic approximation.", "lab_check": "We know of no measured barrier or rate that is surely this defect's, so these values are unchecked.", "cell": {"atoms": "In24 Ga24 Zn24 O96", "side_Å": 12.88, "film's_density_g/cm³": 5.88}, "site": "cell 5, site 91, an O that was chosen at random, apart from its cell's others", "charges": [{"charge": "−2", "start": {"it_is": "an oxide ion", "its_anions": [{"atom": "O", "its_metals_(and_how_many_O_each_has)": "Ga at 1.87 Å (4 O), Zn at 2.00 Å (4 O), In at 2.14 Å (6 O)", "Bader_charge_e": -1.31}]}, "other_charges'_lowest_forms,_with_electrons_at_the_conduction_edge": {"0": {"away_Å": 4.9, "over_this_start,_with_that_move_but_no_barrier_eV": {"r²SCAN": 1.86, "HSE06": 2.1, "DD-PBE0": 2.88, "HISS": 2.81, "HSE06, relaxed": 2.16}}, "−1": {"away_Å": 0.3, "over_this_start,_with_that_move_but_no_barrier_eV": {"r²SCAN": 1.13, "HSE06": 1.39, "DD-PBE0": 1.78, "HISS": 1.79, "HSE06, relaxed": 1.4}}}, "search": "64 relaxations at neighbouring places, 63 NEBs and 65 saddles, some of which may be the same", "hops": [{"hop": "the spare oxide ion moves on", "the_spare's_place_moves,_whichever_O_takes_it,_by_Å": 6.04, "saddles_on_the_way": 5, "film's_change": {"furthest_move": "O by 2.69 Å", "move_over_0.5_Å": "5 O, 2 Zn, 1 Ga and 1 In", "bonds_broken": "2 In–O, 2 Ga–O and 3 Zn–O", "bonds_made": "2 In–O, 3 Ga–O and 5 Zn–O"}, "saddle": {"its_unstable_mode_moves_most": "O", "moving_O's_metals": "Ga at 1.79 Å (4 O), Zn at 1.88 Å (4 O)", "atoms_within_3.5_Å_of_the_moving_O_xyz": "O 0.00 0.00 0.00; Ga -0.77 1.17 1.11; Zn -0.46 -0.45 -1.77; Zn -1.06 -1.71 1.59; O 0.30 0.83 2.63; O 0.62 -2.46 1.27; O 0.92 -1.87 -1.96; O -0.54 2.82 0.37; O -2.24 -1.20 -1.49; O -2.50 0.68 1.49; Zn -3.10 -0.38 0.00; Ga 2.11 0.94 2.25; Ga 2.42 -0.95 -2.31", "imaginary_wavenumber_cm⁻¹": 127}, "end": {"it_is": "an oxide ion", "its_anions": [{"atom": "O", "its_metals_(and_how_many_O_each_has)": "Zn at 2.01 Å (5 O), In at 2.09 Å (6 O), Ga at 2.19 Å (5 O), Zn at 2.22 Å (4 O), In at 2.27 Å (6 O)", "Bader_charge_e": -1.32}]}, "end_over_the_start_eV": {"r²SCAN": 0.66, "HSE06": 0.62, "DD-PBE0": 0.58, "HISS": 0.49, "HSE06, relaxed": 0.61}, "barrier_eV": {"r²SCAN": 1.34, "HSE06": 1.35, "DD-PBE0": 1.35, "HISS": 1.36, "HSE06, relaxed": 1.36}, "barrier's_range_across_methods": {"eV": 0.02, "percent_of_their_mean": 2}, "zero-point_change_eV": 0.0, "rates": {"100 °C": {"prefactor_THz": 16.0, "log10_of_the_rate_per_second": {"r²SCAN": -4.9, "HSE06": -5.0, "DD-PBE0": -5.0, "HISS": -5.1, "HSE06, relaxed": -5.2}, "range_in_decades": 0.3}, "250 °C": {"prefactor_THz": 17.0, "log10_of_the_rate_per_second": {"r²SCAN": 0.3, "HSE06": 0.2, "DD-PBE0": 0.2, "HISS": 0.1, "HSE06, relaxed": 0.1}, "range_in_decades": 0.2}, "400 °C": {"prefactor_THz": 17.0, "log10_of_the_rate_per_second": {"r²SCAN": 3.2, "HSE06": 3.1, "DD-PBE0": 3.2, "HISS": 3.1, "HSE06, relaxed": 3.1}, "range_in_decades": 0.2}}}, {"hop": "the spare oxide ion moves on", "the_spare's_place_moves,_whichever_O_takes_it,_by_Å": 5.4, "saddles_on_the_way": 4, "film's_change": {"furthest_move": "O by 3.05 Å", "move_over_0.5_Å": "8 O, 1 Ga, 2 Zn and 1 In", "bonds_broken": "3 In–O, 2 Ga–O and 3 Zn–O", "bonds_made": "2 In–O, 5 Ga–O and 6 Zn–O"}, "saddle": {"its_unstable_mode_moves_most": "O", "moving_O's_metals": "Ga at 1.90 Å (5 O), Zn at 2.00 Å (6 O), In at 2.04 Å (5 O)", "atoms_within_3.5_Å_of_the_moving_O_xyz": "O 0.00 0.00 0.00; Ga -0.18 1.58 1.04; Zn -1.89 -0.51 -0.41; In 1.74 -1.05 -0.19; O -1.74 1.81 -0.08; O 0.25 0.67 2.62; O -1.35 -2.52 -0.19; O 2.31 0.47 -1.65; Ga 0.45 -1.16 2.72; O 1.18 -2.34 1.47; O 1.36 2.72 0.81; Ga 1.24 1.50 -2.68; O -2.35 -0.12 -2.40; O 1.49 -2.35 -1.90; O 3.31 0.01 0.77; O -3.12 -0.08 1.43", "imaginary_wavenumber_cm⁻¹": 49}, "end": {"it_is": "an oxide ion", "its_anions": [{"atom": "O", "its_metals_(and_how_many_O_each_has)": "Ga at 2.00 Å (5 O), Ga at 2.10 Å (5 O), In at 2.10 Å (6 O), Zn at 2.14 Å (5 O)", "Bader_charge_e": -1.31}]}, "end_over_the_start_eV": {"r²SCAN": 1.46, "HSE06": 1.45, "DD-PBE0": 1.45, "HISS": 1.52, "HSE06, relaxed": 1.44}, "barrier_eV": {"r²SCAN": 1.79, "HSE06": 1.8, "DD-PBE0": 1.8, "HISS": 1.89, "HSE06, relaxed": 1.79}, "barrier's_range_across_methods": {"eV": 0.09, "percent_of_their_mean": 5}, "zero-point_change_eV": -0.02, "rates": {"100 °C": {"prefactor_THz": 35.0, "log10_of_the_rate_per_second": {"r²SCAN": -10.7, "HSE06": -10.8, "DD-PBE0": -10.8, "HISS": -12.0, "HSE06, relaxed": -10.7}, "range_in_decades": 1.3}, "250 °C": {"prefactor_THz": 36.0, "log10_of_the_rate_per_second": {"r²SCAN": -3.7, "HSE06": -3.8, "DD-PBE0": -3.8, "HISS": -4.6, "HSE06, relaxed": -3.7}, "range_in_decades": 0.9}, "400 °C": {"prefactor_THz": 36.0, "log10_of_the_rate_per_second": {"r²SCAN": 0.1, "HSE06": 0.1, "DD-PBE0": 0.0, "HISS": -0.6, "HSE06, relaxed": 0.1}, "range_in_decades": 0.7}}}], "barriers_of_the_other_hops_that_were_found,_in_r²SCAN_at_the_lower_cutoff_eV": [2.03, 2.08, 2.23, 2.25, 2.27, 2.63, 2.66], "notes": ["While its hops were searched, it settled 0.62 eV under the first search's lowest form, in r²SCAN, and they start from there.", "In r²SCAN, another charge's lowest form lies under the top of every hop that was found, so it may sooner change its charge. Doing so in place may take more."]}, {"charge": "0", "start": {"it_is": "a peroxide ion", "bonds": ["O–O at 1.486 Å"], "its_anions": [{"atom": "O", "its_metals_(and_how_many_O_each_has)": "Zn at 2.09 Å (4 O), Zn at 2.17 Å (6 O), Ga at 2.22 Å (5 O)", "Bader_charge_e": -0.69}, {"atom": "O", "its_metals_(and_how_many_O_each_has)": "Ga at 1.93 Å (4 O), In at 2.20 Å (5 O)", "Bader_charge_e": -0.74}]}, "other_charges'_lowest_forms,_with_electrons_at_the_conduction_edge": {"−1": {"away_Å": 4.9, "over_this_start,_with_that_move_but_no_barrier_eV": {"r²SCAN": -0.73, "HSE06": -0.72, "DD-PBE0": -1.1, "HISS": -1.02, "HSE06, relaxed": -0.76}}, "−2": {"away_Å": 4.9, "over_this_start,_with_that_move_but_no_barrier_eV": {"r²SCAN": -1.86, "HSE06": -2.1, "DD-PBE0": -2.88, "HISS": -2.81, "HSE06, relaxed": -2.16}}}, "search": "36 relaxations at neighbouring places, 13 NEBs and 17 saddles, some of which may be the same", "hops": [{"hop": "the O–O bond passes to another pair of O", "saddles_on_the_way": 1, "film's_change": {"furthest_move": "O by 1.81 Å", "move_over_0.5_Å": "1 O", "bonds_broken": "1 Ga–O and 1 Zn–O", "bonds_made": "1 Zn–O"}, "saddle": {"its_unstable_mode_moves_most": "O", "bonds": ["O–O at 1.956 Å", "O–O at 1.876 Å"], "its_anions": [{"atom": "O", "its_metals_(and_how_many_O_each_has)": "Ga at 2.05 Å (5 O), In at 2.22 Å (6 O), In at 2.30 Å (6 O)", "Bader_charge_e": -1.03}, {"atom": "O", "its_metals_(and_how_many_O_each_has)": "Ga at 1.96 Å (5 O), Zn at 2.01 Å (4 O)", "Bader_charge_e": -0.66}, {"atom": "O", "its_metals_(and_how_many_O_each_has)": "Ga at 1.90 Å (4 O), Zn at 2.09 Å (4 O), In at 2.17 Å (5 O)", "Bader_charge_e": -1.04}], "moving_O's_metals": "Ga at 1.96 Å (5 O), Zn at 2.01 Å (4 O)", "atoms_within_3.5_Å_of_the_moving_O_xyz": "O 0.00 0.00 0.00; O -1.18 1.45 -0.12; O 0.82 -1.75 -0.33; Ga 1.04 -0.19 -1.65; Zn -0.04 -0.35 1.98; O -0.58 -0.75 -2.47; O -2.26 -1.33 0.40; Ga -2.73 0.39 0.17; Zn -0.51 2.38 1.62; O 1.85 -0.62 2.20; In -1.20 -2.39 -1.23; O 2.85 0.99 -0.21; O 1.36 1.54 -2.30; O -1.07 1.07 2.89", "imaginary_wavenumber_cm⁻¹": 319}, "end": {"it_is": "a peroxide ion", "bonds": ["O–O at 1.489 Å"], "its_anions": [{"atom": "O", "its_metals_(and_how_many_O_each_has)": "Ga at 1.88 Å (4 O), Zn at 2.08 Å (4 O)", "Bader_charge_e": -0.71}, {"atom": "O", "its_metals_(and_how_many_O_each_has)": "In at 2.24 Å (6 O), In at 2.26 Å (6 O)", "Bader_charge_e": -0.7}]}, "end_over_the_start_eV": {"r²SCAN": 0.1, "HSE06": 0.03, "DD-PBE0": 0.01, "HISS": -0.09, "HSE06, relaxed": 0.03}, "barrier_eV": {"r²SCAN": 1.08, "HSE06": 1.41, "DD-PBE0": 1.46, "HISS": 1.66, "HSE06, relaxed": 1.41}, "barrier's_range_across_methods": {"eV": 0.58, "percent_of_their_mean": 41}, "zero-point_change_eV": -0.01, "rates": {"100 °C": {"prefactor_THz": 4.6, "log10_of_the_rate_per_second": {"r²SCAN": -1.9, "HSE06": -6.4, "DD-PBE0": -7.1, "HISS": -9.7, "HSE06, relaxed": -6.4}, "range_in_decades": 7.8}, "250 °C": {"prefactor_THz": 4.3, "log10_of_the_rate_per_second": {"r²SCAN": 2.2, "HSE06": -1.0, "DD-PBE0": -1.4, "HISS": -3.3, "HSE06, relaxed": -1.0}, "range_in_decades": 5.6}, "400 °C": {"prefactor_THz": 4.2, "log10_of_the_rate_per_second": {"r²SCAN": 4.5, "HSE06": 2.1, "DD-PBE0": 1.7, "HISS": 0.2, "HSE06, relaxed": 2.0}, "range_in_decades": 4.3}}}], "barriers_of_the_other_hops_that_were_found,_in_r²SCAN_at_the_lower_cutoff_eV": [1.29, 1.36, 1.58, 1.63, 2.09, 2.29], "notes": ["In r²SCAN, HSE06, DD-PBE0, HISS and relaxed HSE06, another charge's lowest form lies under the top of every hop that was found, so it may sooner change its charge in a film that has free electrons. Doing so in place may take more."]}], "note_on_the_runs": "A run of rough relaxations has up to four, with the time of all and the steps of the longest.", "run_times": ["rough r²SCAN relaxations of a search, in our DFT code, 27 runs (169 atoms): 245 to 3,912 s each on 4 vCPUs (AMD EPYC, Intel Xeon).", "rough r²SCAN bands, with their saddles and descents, in our DFT code, 76 runs (169 atoms): 241 to 8,771 s each on 4 vCPUs (AMD EPYC, AMD EPYC 9755, Intel Xeon).", "r²SCAN saddle search and single point, in our DFT code, 3 runs (169 atoms): 305 to 971 s each on 8 vCPUs (Intel Xeon).", "single points in HSE06, DD-PBE0, HISS, with the search for lower states, in our DFT code, 6 runs (169 atoms): 38 to 52 s each on one H100.", "HSE06 saddle search and single point, in our DFT code, 3 runs (169 atoms): 25 to 44 s each on one H100.", "r²SCAN relaxation and single point, in our DFT code, 3 runs (169 atoms): 271 to 528 s each on 8 vCPUs (Intel Xeon).", "HSE06 relaxation and single point, in our DFT code, 3 runs (169 atoms): 22 to 29 s each on one H100.", "the whole cell's rough r²SCAN force constants, by finite differences, in our DFT code, 7 runs (169 atoms): 160 to 188 s each on one H100.", "single points in r²SCAN, HSE06, DD-PBE0, HISS, with the search for lower states, in our DFT code, 3 runs (169 atoms): 41 to 65 s each on one H100."]}